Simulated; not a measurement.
{"series": "Adsorption of O3 on hydroxylated (0001) faces of semiconductors", "what_changes": "the compound", "about": "These values are gathered from the members' own records, and the series may have further members that aren't given here. A pair of members is compared in the methods that have both. The methods disagree on it if two put it in opposite orders, each by more than any stated margin, and it's otherwise too close to tell if one is within that margin. Signs are counted likewise. A percentage is null where the mean size is within the margin. Agreement between methods doesn't show that they're right.", "quantities": [{"quantity": "adsorption energy, in eV", "methods_and_checks": ["Plane-wave PAW DFT, with one adsorbate in a periodic slab's cell. A learned potential proposed the poses, r²SCAN+rVV10 relaxed the best, and the other functionals took its lowest structure, which they relaxed again on metals and left as it was elsewhere, so another form may be lower in them. Each value is for the lowest structure found in which the adsorbate stays whole, counted from the clean slab and the free adsorbate, and is negative for binding. A member that reacted in every start, or in effect in its lowest structure, is missing. Reactions weren't searched for and no barrier was calculated, so a member with no remark on a lower product may be only metastable too. Members can also differ in their cell, as each one's coverage shows, and unlike surfaces in their slab's thickness and in how fully they're ended."], "members": [{"member": "4H-SiC(0001), with one OH on each top Si atom", "note": "1.0 per nm²; hydrogen-bonded; its class is unchecked against measurements; its own record has a doubt", "r²SCAN+rVV10": -0.27, "rev-vdW-DF2": -0.22, "RPBE-D3": -0.16, "HSE06-D3": -0.12}, {"member": "GaN(0001), with OH on three in four of the top Ga atoms and H₂O on the rest", "note": "1.0 per nm²; hydrogen-bonded; counted from a metastable form of the clean slab; its class is unchecked against measurements", "r²SCAN+rVV10": -0.32, "rev-vdW-DF2": -0.27, "RPBE-D3": -0.21, "HSE06-D3": -0.2, "ωB97M-V": -0.22}, {"member": "hydroxylated wurtzite ZnO(0001), with 5.6 bridging OH per nm²", "note": "0.9 per nm²; O bonded to the surface's Zn at 2.04 Å, with 4 Zn–O bonds of the slab opened; its class is unchecked against measurements; its own record has a doubt", "r²SCAN+rVV10": -1.5, "rev-vdW-DF2": -1.18, "RPBE-D3": -1.05, "HSE06-D3": -0.51}], "agreement": {"margin": 0.05, "all methods": {"on_each_member's_sign": {"agree": 3, "disagree": 0}, "on_each_pair's_order": {"agree": 2, "disagree": 0, "too_close_to_tell": 1}}, "rev-vdW-DF2 against r²SCAN+rVV10": {"on_each_member's_sign": {"agree": 3, "disagree": 0}, "on_each_pair's_order": {"agree": 2, "disagree": 0, "too_close_to_tell": 1}, "mean_difference": 0.14, "mean_absolute_difference_as_percent_of_the_mean_size": 20.1, "mean_absolute_difference_in_changes_between_members_as_percent_of_their_mean_size": 22.0}, "RPBE-D3 against r²SCAN+rVV10": {"on_each_member's_sign": {"agree": 3, "disagree": 0}, "on_each_pair's_order": {"agree": 2, "disagree": 0, "too_close_to_tell": 1}, "mean_difference": 0.223, "mean_absolute_difference_as_percent_of_the_mean_size": 32.1, "mean_absolute_difference_in_changes_between_members_as_percent_of_their_mean_size": 27.6}, "HSE06-D3 against r²SCAN+rVV10": {"on_each_member's_sign": {"agree": 3, "disagree": 0}, "on_each_pair's_order": {"agree": 2, "disagree": 0, "too_close_to_tell": 1}, "mean_difference": 0.42, "mean_absolute_difference_as_percent_of_the_mean_size": 60.3, "mean_absolute_difference_in_changes_between_members_as_percent_of_their_mean_size": 70.7}}}]}